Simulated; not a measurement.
{"formula": "Mg4Pt7Ge6", "space_group": "Im-3m", "property": "plasma frequency and Fermi velocity", "method": {"name": "r²SCAN", "program": "The DFT code and BoltzTraP2 26.3.1", "known_error": "In our tests on 28 metals, its plasma frequencies missed the measured ones by 13% in the median and were mostly too high, most of all in the magnets Fe and FeSn, at 1.7 and 2.6 times the measured."}, "notes": ["BoltzTraP2 interpolated the bands from 195 irreducible k-points. The sums over the Fermi surface are at 300 K, without spin–orbit coupling. The plasma frequency is Drude's, unscreened. All electrons are taken to have one mean free path λ, which isn't calculated. Correlations that make electrons heavier are left out."], "values": {"plasma_frequency_eV": 2.91, "rms_fermi_velocity_1e5_m_per_s": 4.55, "resistivity_times_mean_free_path_1e-16_ohm_m2": 28.6}, "structure": {"cell": {"a": 8.211}, "sites": [["Mg", "8c", 0.25, 0.25, 0.25], ["Pt", "2a", 0, 0, 0], ["Pt", "12d", 0.25, 0, 0.5], ["Ge", "12e", 0.3137, 0, 0]], "relaxed_in": "r²SCAN", "starting_structure": "a guess, made by putting other elements into another crystal's structure, and relaxing or resizing it with learned potentials"}, "ground_state": {"method": "r²SCAN", "program": "dft", "energy_above_hull_meV_per_atom": 0, "magnetic_order": "none"}, "notes_on_the_results": {"notes": ["On their own k-mesh, these sums have 0.26 states per eV and atom at the Fermi level."]}, "run_times": {"this_property": ["r²SCAN single point with band energies (17 atoms, 6×6×6 k-mesh, bands at 20 k-points): 28 s on 4 vCPUs (Intel Xeon).", "r²SCAN single point with band energies, 6 runs (17 atoms, 6×6×6 k-mesh): from 5 s (bands at 35 k-points) to 64 s (bands at 320 k-points) on 16 vCPUs, summing to 3.0 min.", "BoltzTraP2, band interpolation and Boltzmann transport, 4 runs (17 atoms): from 4 s (5 bands, 20 irreducible k-points) to 6 s (6 bands, 195 irreducible k-points) on 4 vCPUs (AMD EPYC), summing to 21 s.", "Together these used 52 vCPU-minutes."]}}